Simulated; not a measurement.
{"series": "Thermal ALD on Rh(111) from Rh(CH2CHCHCH2)Cp", "what_changes": "the co-reactant", "about": "These values are gathered from the members' own records, and the series may have further members that aren't given here. A pair of members is compared in the methods that have both. The methods disagree on it if two put it in opposite orders, each by more than any stated margin, and it's otherwise too close to tell if one is within that margin. Signs are counted likewise. A percentage is null where the mean size is within the margin. Agreement between methods doesn't show that they're right.", "quantities": [{"quantity": "the lowest temperature at which the film grows, limited or not, in K", "methods_and_checks": ["Our own mean-field simulations of thermal ALD on one face of the film, every 25 °C from 50 to 650 °C, with rate constants from plane-wave DFT: rev-vdW-DF2's structures and vibrations, and each functional's single points. Doses are 10 Pa of the precursor for 2 s and 100 Pa of each co-reactant for 10 s. optB88-vdW is close kin to rev-vdW-DF2, and RPBE has no dispersion, which can give a molecule a false barrier to landing. The model has only the film's own surface and buries free carbon only where a quantity says so, so it can miss the decomposition that ends a real window. It assumes that by-products never return, so that an uphill cycle can run, that a dose of Si or B limits itself, and that just one layer of a compound film can react in a cycle, and mixes freely. It also assumes that H and a co-reactant's own species don't crowd the precursor's, though in DFT's layers they do. Many windows rest on that, so a note gives rev-vdW-DF2's value with shared crowding where it differs. Each cycle has its own list of steps, whose choice can change a carbon-bearing precursor's growth hundreds of times, and decide whether there is any. A full layer can jam, since a step's products need their whole size in it, which can give a false lack of growth. Growth can be very sensitive to those sizes: making one residue 7% smaller cut one cycle's a hundredfold, and giving fragments that differ only in H their own sizes, in place of one, moved some onsets by over 200 K, in several functionals alike. Growth counts as the film's where it's near its composition, the precursor doesn't go on depositing with its residues, and no one foreign solid stays favoured, with over one atom a nm² of its foreign elements on the face, through all the doses (in unlimited growth, the precursor's) of the last cycle, or of most of the last ones where they swing. One usually is after some dose, so a real film may be impure. Growth doesn't count as self-limited where a longer dose of the precursor, or of a co-reactant with Al or Zn, was found to raise the deposit steeply, to several layers. All four functionals put every checked deposition from a halide, a carbonyl or RuO4 too far uphill, by about half of its enthalpy's mean size, so a lack of growth, or etching, may be false even where they agree. This model missed our pass mark against published processes (70% of each outcome right, and temperatures within 50 K, better than guessing their median and 75% in order). So did an earlier version, whose cases guided its changes. It ran at its own doses, on flat faces, and is fitted to no case, but wasn't built blind to any. Growth counted, self-limited or not, at any temperature that the paper tried, unless one foreign solid stayed favoured. The figures are rev-vdW-DF2's. Its new cases are too few for a pass. Of 6 processes that grew the metal, it grew it in 3, but all of those are just old cases with one more dose. In 6 that grew an oxide or a nitride, it grew no metal, but nothing else either. For 7 precursors, its temperatures of decomposition were a mean 219 K from the published ones (42% of the absolute temperature; +162 K with its sign), or 120 K (23%; +40 K) if their carbon can become graphite, against 85 K for guessing their median. Many of the published ones are only upper bounds, and one is disputed. On the old cases, which are no test of the changes, it grew the metal in 19 of the 24 that did (RPBE in 4, and rev-vdW-DF2 in 2 if every adsorbate crowds every other), and wrongly in 3 of the 11 that didn't. It was off by 78 K (16%; +58 K) in 18 lowest reported temperatures of growth, against 47 K for guessing, and by 267 K (50%; +255 K) in 8 of decomposition, or 126 K (24%; +37 K) with graphite, against 86 K. Temperatures outside 50 to 650 °C count as those ends, and without graphite 9 of the 15 precursors didn't decompose below 650 °C. Most of the processes that grew the metal burn the ligands of Ru, Rh or Ir, and none confirms the model's growth from a chloride, or of a silicide or an aluminide. The model also missed our pass mark on published processes for Co, Cu, Ni, Pt, W and four nitrides, with no silicide or aluminide among them. They were listed beforehand, but the model was then changed after runs on closely related cycles, and a few weren't calculated. In rev-vdW-DF2 it grew the metal in 13 of 15 that did (7 if every adsorbate crowds every other, and 4 in RPBE), though two of those were only a Cu precursor's own decomposition. The count stayed at 13 until more of nitrogen's steps were added, which made it 14, but that came after these results had been seen, so the gain is no test. It grew the metal in just 2 of 12 more that had been set aside as poorer tests. It grew a conducting nitride in 2 of 10 that did, and only from 450 °C. Of 28 that gave an oxide, another nitride or nothing, it wrongly grew the conductor in 11 (4 with that crowding), and nothing in 14. With O₂ or O₃ as the only co-reactant, all 12 processes of Co, Cu, Ni and W really gave oxides, but it gave the metal in 7. It was off by a mean 122 K (23% of the absolute temperature; +89 K with its sign) in 11 lowest reported temperatures of growth, most of all on the nitrides, against 79 K for guessing their median. In 11 temperatures of decomposition, many only bounds and none on Cu or Ni, it was off by 264 K (51%; +264 K), or 135 K (26%; +84 K) with graphite, against 66 K. Those figures count as 650 °C the 2 that didn't grow below that, and the 7 that didn't decompose (1 with graphite)."], "members": [{"member": "(CH3)2NNH2", "note": "None up to 923 K in rev-vdW-DF2, r²SCAN+rVV10 and optB88-vdW. With shared crowding, 773 K. The cycles already deposit from 673 K in rev-vdW-DF2 (solid C), 723 K in r²SCAN+rVV10 (solid C) and 673 K in optB88-vdW (solid C), and only the favouring of that solid keeps this from counting. How much of it would form wasn't calculated. As the precursor lands, a ligand already lets go of much of its hold on the metal, so its binding includes that, and its first barriers aren't those of the whole molecule. Whether a search finds such a form is partly chance, and can make similar precursors' binding differ by over 2 eV. The precursor's carbon has no sink in the model's main runs, so any that stays shuts the face, and limits the growth by assumption. A lack of deposition by the precursor alone, or a window's upper end, is therefore no sign that it's stable. In the other limit, if its carbon can also become graphite with no barrier, which may be too easy, the precursor alone first goes on depositing at 450 °C in rev-vdW-DF2. Only bare C atoms and chains become graphite, so any other fragments can jam the face, and delay that by over 100 K.", "RPBE": 648.0}, {"member": "(CH3)3CNH2", "note": "None up to 923 K in rev-vdW-DF2, r²SCAN+rVV10, optB88-vdW and RPBE. The cycles already deposit from 798 K in rev-vdW-DF2 (solid C), 823 K in r²SCAN+rVV10 (solid C) and 773 K in optB88-vdW (solid C), and only the favouring of that solid keeps this from counting. How much of it would form wasn't calculated. As the precursor lands, a ligand already lets go of much of its hold on the metal, so its binding includes that, and its first barriers aren't those of the whole molecule. Whether a search finds such a form is partly chance, and can make similar precursors' binding differ by over 2 eV. The precursor's carbon has no sink in the model's main runs, so any that stays shuts the face, and limits the growth by assumption. A lack of deposition by the precursor alone, or a window's upper end, is therefore no sign that it's stable. In the other limit, if its carbon can also become graphite with no barrier, which may be too easy, the precursor alone first goes on depositing at 450 °C in rev-vdW-DF2. Only bare C atoms and chains become graphite, so any other fragments can jam the face, and delay that by over 100 K."}, {"member": "CH3CH(CH3)OH", "note": "None up to 923 K in rev-vdW-DF2, r²SCAN+rVV10, optB88-vdW and RPBE. The cycles already deposit from 798 K in rev-vdW-DF2 (solid C), 823 K in r²SCAN+rVV10 (solid C) and 773 K in optB88-vdW (solid C), and only the favouring of that solid keeps this from counting. How much of it would form wasn't calculated. As the precursor lands, a ligand already lets go of much of its hold on the metal, so its binding includes that, and its first barriers aren't those of the whole molecule. Whether a search finds such a form is partly chance, and can make similar precursors' binding differ by over 2 eV. The precursor's carbon has no sink in the model's main runs, so any that stays shuts the face, and limits the growth by assumption. A lack of deposition by the precursor alone, or a window's upper end, is therefore no sign that it's stable. In the other limit, if its carbon can also become graphite with no barrier, which may be too easy, the precursor alone first goes on depositing at 450 °C in rev-vdW-DF2. Only bare C atoms and chains become graphite, so any other fragments can jam the face, and delay that by over 100 K."}, {"member": "CH3CH2I and then H2", "note": "Perhaps lower in r²SCAN+rVV10 and RPBE. With shared crowding, 323 K. The cycles already deposit from 398 K in rev-vdW-DF2 (solid C) and 423 K in optB88-vdW (solid C), and only the favouring of that solid keeps this from counting. How much of it would form wasn't calculated. At 350 °C rev-vdW-DF2 favours solid C after Rh(CH2CHCHCH2)Cp, by 0.97 eV an atom; and C after CH3CH2I, by 0.99 eV an atom. The model keeps such atoms on top, for another dose to remove, so a real film may be less pure, or that solid. As the precursor lands, a ligand already lets go of much of its hold on the metal, so its binding includes that, and its first barriers aren't those of the whole molecule. Whether a search finds such a form is partly chance, and can make similar precursors' binding differ by over 2 eV. The precursor's carbon has no sink in the model's main runs, so any that stays shuts the face, and limits the growth by assumption. A lack of deposition by the precursor alone, or a window's upper end, is therefore no sign that it's stable. In the other limit, if its carbon can also become graphite with no barrier, which may be too easy, the precursor alone first goes on depositing at 450 °C in rev-vdW-DF2. Only bare C atoms and chains become graphite, so any other fragments can jam the face, and delay that by over 100 K. ", "rev-vdW-DF2": 448.0, "r²SCAN+rVV10": 323.0, "optB88-vdW": 598.0, "RPBE": 323.0}, {"member": "CH3CH2OH", "note": "None up to 923 K in rev-vdW-DF2, r²SCAN+rVV10, optB88-vdW and RPBE. The cycles already deposit from 798 K in rev-vdW-DF2 (solid C), 823 K in r²SCAN+rVV10 (solid C) and 773 K in optB88-vdW (solid C), and only the favouring of that solid keeps this from counting. How much of it would form wasn't calculated. As the precursor lands, a ligand already lets go of much of its hold on the metal, so its binding includes that, and its first barriers aren't those of the whole molecule. Whether a search finds such a form is partly chance, and can make similar precursors' binding differ by over 2 eV. The precursor's carbon has no sink in the model's main runs, so any that stays shuts the face, and limits the growth by assumption. A lack of deposition by the precursor alone, or a window's upper end, is therefore no sign that it's stable. In the other limit, if its carbon can also become graphite with no barrier, which may be too easy, the precursor alone first goes on depositing at 450 °C in rev-vdW-DF2. Only bare C atoms and chains become graphite, so any other fragments can jam the face, and delay that by over 100 K."}, {"member": "CH3OH", "note": "None up to 923 K in rev-vdW-DF2, r²SCAN+rVV10, optB88-vdW and RPBE. The cycles already deposit from 798 K in rev-vdW-DF2 (solid C), 823 K in r²SCAN+rVV10 (solid C) and 773 K in optB88-vdW (solid C), and only the favouring of that solid keeps this from counting. How much of it would form wasn't calculated. As the precursor lands, a ligand already lets go of much of its hold on the metal, so its binding includes that, and its first barriers aren't those of the whole molecule. Whether a search finds such a form is partly chance, and can make similar precursors' binding differ by over 2 eV. The precursor's carbon has no sink in the model's main runs, so any that stays shuts the face, and limits the growth by assumption. A lack of deposition by the precursor alone, or a window's upper end, is therefore no sign that it's stable. In the other limit, if its carbon can also become graphite with no barrier, which may be too easy, the precursor alone first goes on depositing at 450 °C in rev-vdW-DF2. Only bare C atoms and chains become graphite, so any other fragments can jam the face, and delay that by over 100 K."}, {"member": "H2", "note": "Perhaps lower in r²SCAN+rVV10 and RPBE. With shared crowding, 323 K. The cycles already deposit from 398 K in rev-vdW-DF2 (solid C) and 423 K in optB88-vdW (solid C), and only the favouring of that solid keeps this from counting. How much of it would form wasn't calculated. At 350 °C rev-vdW-DF2 favours solid C after Rh(CH2CHCHCH2)Cp, by 0.97 eV an atom. The model keeps such atoms on top, for another dose to remove, so a real film may be less pure, or that solid. As the precursor lands, a ligand already lets go of much of its hold on the metal, so its binding includes that, and its first barriers aren't those of the whole molecule. Whether a search finds such a form is partly chance, and can make similar precursors' binding differ by over 2 eV. The precursor's carbon has no sink in the model's main runs, so any that stays shuts the face, and limits the growth by assumption. A lack of deposition by the precursor alone, or a window's upper end, is therefore no sign that it's stable. In the other limit, if its carbon can also become graphite with no barrier, which may be too easy, the precursor alone first goes on depositing at 450 °C in rev-vdW-DF2. Only bare C atoms and chains become graphite, so any other fragments can jam the face, and delay that by over 100 K. ", "rev-vdW-DF2": 448.0, "r²SCAN+rVV10": 323.0, "optB88-vdW": 598.0, "RPBE": 323.0}, {"member": "H2O", "note": "With shared crowding, 873 K. The cycles already deposit from 648 K in r²SCAN+rVV10 (solid C), 623 K in optB88-vdW (solid C) and 823 K in RPBE (solid C), and only the favouring of that solid keeps this from counting. How much of it would form wasn't calculated. At 400 °C rev-vdW-DF2 favours solid C after Rh(CH2CHCHCH2)Cp, by 1.00 eV an atom. The model keeps such atoms on top, for another dose to remove, so a real film may be less pure, or that solid. As the precursor lands, a ligand already lets go of much of its hold on the metal, so its binding includes that, and its first barriers aren't those of the whole molecule. Whether a search finds such a form is partly chance, and can make similar precursors' binding differ by over 2 eV. The precursor's carbon has no sink in the model's main runs, so any that stays shuts the face, and limits the growth by assumption. A lack of deposition by the precursor alone, or a window's upper end, is therefore no sign that it's stable. In the other limit, if its carbon can also become graphite with no barrier, which may be too easy, the precursor alone first goes on depositing at 450 °C in rev-vdW-DF2. Only bare C atoms and chains become graphite, so any other fragments can jam the face, and delay that by over 100 K.", "rev-vdW-DF2": 648.0, "r²SCAN+rVV10": 673.0, "optB88-vdW": 648.0, "RPBE": 898.0}, {"member": "H2O2", "note": "With shared crowding, 698 K. The cycles already deposit from 398 K in rev-vdW-DF2 (solid C), 473 K in r²SCAN+rVV10 (solid C), 398 K in optB88-vdW (solid C) and 498 K in RPBE (solid C), and only the favouring of that solid keeps this from counting. How much of it would form wasn't calculated. At 300 °C rev-vdW-DF2 favours solid C after Rh(CH2CHCHCH2)Cp, by 0.91 eV an atom; and RhO2 after H2O2, by 0.09 eV an atom. The model keeps such atoms on top, for another dose to remove, so a real film may be less pure, or that solid. Its outcome depends on steps whose tops weren't found. As the precursor lands, a ligand already lets go of much of its hold on the metal, so its binding includes that, and its first barriers aren't those of the whole molecule. Whether a search finds such a form is partly chance, and can make similar precursors' binding differ by over 2 eV. The precursor's carbon has no sink in the model's main runs, so any that stays shuts the face, and limits the growth by assumption. A lack of deposition by the precursor alone, or a window's upper end, is therefore no sign that it's stable. In the other limit, if its carbon can also become graphite with no barrier, which may be too easy, the precursor alone first goes on depositing at 450 °C in rev-vdW-DF2. Only bare C atoms and chains become graphite, so any other fragments can jam the face, and delay that by over 100 K.", "rev-vdW-DF2": 473.0, "r²SCAN+rVV10": 523.0, "optB88-vdW": 498.0, "RPBE": 573.0}, {"member": "HCHO", "note": "None up to 923 K in rev-vdW-DF2, r²SCAN+rVV10, optB88-vdW and RPBE. The cycles already deposit from 698 K in rev-vdW-DF2 (solid C), 673 K in r²SCAN+rVV10 (solid C), 723 K in optB88-vdW (solid C) and 848 K in RPBE (solid C), and only the favouring of that solid keeps this from counting. How much of it would form wasn't calculated. As the precursor lands, a ligand already lets go of much of its hold on the metal, so its binding includes that, and its first barriers aren't those of the whole molecule. Whether a search finds such a form is partly chance, and can make similar precursors' binding differ by over 2 eV. The precursor's carbon has no sink in the model's main runs, so any that stays shuts the face, and limits the growth by assumption. A lack of deposition by the precursor alone, or a window's upper end, is therefore no sign that it's stable. In the other limit, if its carbon can also become graphite with no barrier, which may be too easy, the precursor alone first goes on depositing at 450 °C in rev-vdW-DF2. Only bare C atoms and chains become graphite, so any other fragments can jam the face, and delay that by over 100 K."}, {"member": "HCOOH", "note": "None up to 923 K in RPBE. The cycles already deposit from 698 K in rev-vdW-DF2 (solid C), 723 K in r²SCAN+rVV10 (solid C) and 673 K in optB88-vdW (solid C), and only the favouring of that solid keeps this from counting. How much of it would form wasn't calculated. As the precursor lands, a ligand already lets go of much of its hold on the metal, so its binding includes that, and its first barriers aren't those of the whole molecule. Whether a search finds such a form is partly chance, and can make similar precursors' binding differ by over 2 eV. The precursor's carbon has no sink in the model's main runs, so any that stays shuts the face, and limits the growth by assumption. A lack of deposition by the precursor alone, or a window's upper end, is therefore no sign that it's stable. In the other limit, if its carbon can also become graphite with no barrier, which may be too easy, the precursor alone first goes on depositing at 450 °C in rev-vdW-DF2. Only bare C atoms and chains become graphite, so any other fragments can jam the face, and delay that by over 100 K.", "rev-vdW-DF2": 748.0, "r²SCAN+rVV10": 798.0, "optB88-vdW": 723.0}, {"member": "HI and then H2", "note": "Perhaps lower in RPBE. With shared crowding, 598 K. The cycles already deposit from 398 K in rev-vdW-DF2 (solid C), 323 K in r²SCAN+rVV10 (solid RhI3) and 423 K in optB88-vdW (solid C), and only the favouring of that solid keeps this from counting. How much of it would form wasn't calculated. At 350 °C rev-vdW-DF2 favours solid C after Rh(CH2CHCHCH2)Cp, by 0.97 eV an atom; and C after HI, by 0.84 eV an atom. The model keeps such atoms on top, for another dose to remove, so a real film may be less pure, or that solid. As the precursor lands, a ligand already lets go of much of its hold on the metal, so its binding includes that, and its first barriers aren't those of the whole molecule. Whether a search finds such a form is partly chance, and can make similar precursors' binding differ by over 2 eV. The precursor's carbon has no sink in the model's main runs, so any that stays shuts the face, and limits the growth by assumption. A lack of deposition by the precursor alone, or a window's upper end, is therefore no sign that it's stable. In the other limit, if its carbon can also become graphite with no barrier, which may be too easy, the precursor alone first goes on depositing at 450 °C in rev-vdW-DF2. Only bare C atoms and chains become graphite, so any other fragments can jam the face, and delay that by over 100 K. ", "rev-vdW-DF2": 448.0, "r²SCAN+rVV10": 423.0, "optB88-vdW": 598.0, "RPBE": 323.0}, {"member": "N2H4", "note": "With shared crowding, 798 K. The cycles already deposit from 623 K in optB88-vdW (solid C) and 623 K in RPBE (solid C), and only the favouring of that solid keeps this from counting. How much of it would form wasn't calculated. At 375 °C rev-vdW-DF2 favours solid C after Rh(CH2CHCHCH2)Cp, by 0.99 eV an atom. The model keeps such atoms on top, for another dose to remove, so a real film may be less pure, or that solid. As the precursor lands, a ligand already lets go of much of its hold on the metal, so its binding includes that, and its first barriers aren't those of the whole molecule. Whether a search finds such a form is partly chance, and can make similar precursors' binding differ by over 2 eV. The precursor's carbon has no sink in the model's main runs, so any that stays shuts the face, and limits the growth by assumption. A lack of deposition by the precursor alone, or a window's upper end, is therefore no sign that it's stable. In the other limit, if its carbon can also become graphite with no barrier, which may be too easy, the precursor alone first goes on depositing at 450 °C in rev-vdW-DF2. Only bare C atoms and chains become graphite, so any other fragments can jam the face, and delay that by over 100 K.", "rev-vdW-DF2": 623.0, "r²SCAN+rVV10": 673.0, "optB88-vdW": 648.0, "RPBE": 648.0}, {"member": "N2O", "note": "With shared crowding, 623 K. The cycles already deposit from 473 K in rev-vdW-DF2 (solid C), 523 K in r²SCAN+rVV10 (solid C), 473 K in optB88-vdW (solid C) and 548 K in RPBE (solid C), and only the favouring of that solid keeps this from counting. How much of it would form wasn't calculated. At 350 °C rev-vdW-DF2 favours solid C after Rh(CH2CHCHCH2)Cp, by 0.94 eV an atom; and RhO2 after N2O, by 0.07 eV an atom. The model keeps such atoms on top, for another dose to remove, so a real film may be less pure, or that solid. As the precursor lands, a ligand already lets go of much of its hold on the metal, so its binding includes that, and its first barriers aren't those of the whole molecule. Whether a search finds such a form is partly chance, and can make similar precursors' binding differ by over 2 eV. The precursor's carbon has no sink in the model's main runs, so any that stays shuts the face, and limits the growth by assumption. A lack of deposition by the precursor alone, or a window's upper end, is therefore no sign that it's stable. In the other limit, if its carbon can also become graphite with no barrier, which may be too easy, the precursor alone first goes on depositing at 450 °C in rev-vdW-DF2. Only bare C atoms and chains become graphite, so any other fragments can jam the face, and delay that by over 100 K.", "rev-vdW-DF2": 548.0, "r²SCAN+rVV10": 598.0, "optB88-vdW": 523.0, "RPBE": 673.0}, {"member": "NH3", "note": "None up to 923 K in RPBE. With shared crowding, none. The cycles already deposit from 648 K in optB88-vdW (solid C), and only the favouring of that solid keeps this from counting. How much of it would form wasn't calculated. At 400 °C rev-vdW-DF2 favours solid C after Rh(CH2CHCHCH2)Cp, by 1.01 eV an atom. The model keeps such atoms on top, for another dose to remove, so a real film may be less pure, or that solid. As the precursor lands, a ligand already lets go of much of its hold on the metal, so its binding includes that, and its first barriers aren't those of the whole molecule. Whether a search finds such a form is partly chance, and can make similar precursors' binding differ by over 2 eV. The precursor's carbon has no sink in the model's main runs, so any that stays shuts the face, and limits the growth by assumption. A lack of deposition by the precursor alone, or a window's upper end, is therefore no sign that it's stable. In the other limit, if its carbon can also become graphite with no barrier, which may be too easy, the precursor alone first goes on depositing at 450 °C in rev-vdW-DF2. Only bare C atoms and chains become graphite, so any other fragments can jam the face, and delay that by over 100 K.", "rev-vdW-DF2": 673.0, "r²SCAN+rVV10": 698.0, "optB88-vdW": 673.0}, {"member": "NH3 and then H2", "note": "Perhaps lower in r²SCAN+rVV10 and RPBE. With shared crowding, 323 K. The cycles already deposit from 398 K in rev-vdW-DF2 (solid C) and 423 K in optB88-vdW (solid C), and only the favouring of that solid keeps this from counting. How much of it would form wasn't calculated. At 350 °C rev-vdW-DF2 favours solid C after Rh(CH2CHCHCH2)Cp, by 0.97 eV an atom; and C after NH3, by 0.96 eV an atom. The model keeps such atoms on top, for another dose to remove, so a real film may be less pure, or that solid. As the precursor lands, a ligand already lets go of much of its hold on the metal, so its binding includes that, and its first barriers aren't those of the whole molecule. Whether a search finds such a form is partly chance, and can make similar precursors' binding differ by over 2 eV. The precursor's carbon has no sink in the model's main runs, so any that stays shuts the face, and limits the growth by assumption. A lack of deposition by the precursor alone, or a window's upper end, is therefore no sign that it's stable. In the other limit, if its carbon can also become graphite with no barrier, which may be too easy, the precursor alone first goes on depositing at 450 °C in rev-vdW-DF2. Only bare C atoms and chains become graphite, so any other fragments can jam the face, and delay that by over 100 K. ", "rev-vdW-DF2": 448.0, "r²SCAN+rVV10": 323.0, "optB88-vdW": 598.0, "RPBE": 323.0}, {"member": "O2", "note": "With shared crowding, 698 K. The cycles already deposit from 398 K in rev-vdW-DF2 (solid C), 473 K in r²SCAN+rVV10 (solid C), 423 K in optB88-vdW (solid C) and 448 K in RPBE (solid C), and only the favouring of that solid keeps this from counting. How much of it would form wasn't calculated. At 300 °C rev-vdW-DF2 favours solid C after Rh(CH2CHCHCH2)Cp, by 0.90 eV an atom; and RhO2 after O2, by 0.40 eV an atom. The model keeps such atoms on top, for another dose to remove, so a real film may be less pure, or that solid. As the precursor lands, a ligand already lets go of much of its hold on the metal, so its binding includes that, and its first barriers aren't those of the whole molecule. Whether a search finds such a form is partly chance, and can make similar precursors' binding differ by over 2 eV. The precursor's carbon has no sink in the model's main runs, so any that stays shuts the face, and limits the growth by assumption. A lack of deposition by the precursor alone, or a window's upper end, is therefore no sign that it's stable. In the other limit, if its carbon can also become graphite with no barrier, which may be too easy, the precursor alone first goes on depositing at 450 °C in rev-vdW-DF2. Only bare C atoms and chains become graphite, so any other fragments can jam the face, and delay that by over 100 K. RhO2 leaves as fast as its vapour pressure in the model allows at 350 to 400 °C in RPBE. That rate is an upper bound, and the pressure can be several powers of ten off, so any etching, onset or end of growth there is unsure.", "rev-vdW-DF2": 448.0, "r²SCAN+rVV10": 498.0, "optB88-vdW": 473.0, "RPBE": 498.0}, {"member": "O2 and then CH3OH", "note": "With shared crowding, 673 K. The cycles already deposit from 373 K in rev-vdW-DF2 (solid C), 448 K in r²SCAN+rVV10 (solid C), 423 K in optB88-vdW (solid C) and 448 K in RPBE (solid C), and only the favouring of that solid keeps this from counting. How much of it would form wasn't calculated. At 300 °C rev-vdW-DF2 favours solid C after Rh(CH2CHCHCH2)Cp, by 0.96 eV an atom; and RhO2 after O2, by 0.40 eV an atom; and C after CH3OH, by 0.21 eV an atom. The model keeps such atoms on top, for another dose to remove, so a real film may be less pure, or that solid. As the precursor lands, a ligand already lets go of much of its hold on the metal, so its binding includes that, and its first barriers aren't those of the whole molecule. Whether a search finds such a form is partly chance, and can make similar precursors' binding differ by over 2 eV. The precursor's carbon has no sink in the model's main runs, so any that stays shuts the face, and limits the growth by assumption. A lack of deposition by the precursor alone, or a window's upper end, is therefore no sign that it's stable. In the other limit, if its carbon can also become graphite with no barrier, which may be too easy, the precursor alone first goes on depositing at 450 °C in rev-vdW-DF2. Only bare C atoms and chains become graphite, so any other fragments can jam the face, and delay that by over 100 K. RhO2 leaves as fast as its vapour pressure in the model allows at 350 to 400 °C in RPBE. That rate is an upper bound, and the pressure can be several powers of ten off, so any etching, onset or end of growth there is unsure.", "rev-vdW-DF2": 448.0, "r²SCAN+rVV10": 498.0, "optB88-vdW": 498.0, "RPBE": 498.0}, {"member": "O2 and then H2", "note": "Perhaps lower in RPBE. With shared crowding, 573 K. At 250 °C rev-vdW-DF2 favours solid C after Rh(CH2CHCHCH2)Cp, by 0.92 eV an atom; and RhO2 after O2, by 0.38 eV an atom. The model keeps such atoms on top, for another dose to remove, so a real film may be less pure, or that solid. As the precursor lands, a ligand already lets go of much of its hold on the metal, so its binding includes that, and its first barriers aren't those of the whole molecule. Whether a search finds such a form is partly chance, and can make similar precursors' binding differ by over 2 eV. The precursor's carbon has no sink in the model's main runs, so any that stays shuts the face, and limits the growth by assumption. A lack of deposition by the precursor alone, or a window's upper end, is therefore no sign that it's stable. In the other limit, if its carbon can also become graphite with no barrier, which may be too easy, the precursor alone first goes on depositing at 450 °C in rev-vdW-DF2. Only bare C atoms and chains become graphite, so any other fragments can jam the face, and delay that by over 100 K. RhO2 leaves as fast as its vapour pressure in the model allows at 350 to 400 °C in RPBE. That rate is an upper bound, and the pressure can be several powers of ten off, so any etching, onset or end of growth there is unsure. Up to 400 °C the film is etched as RhO2 in only some functionals (400 °C in RPBE), so that may be their error. At 400 °C that gas's vapour pressure is about 1e-16 Pa in rev-vdW-DF2, 1e-21 Pa in r²SCAN+rVV10, 1e-17 Pa in optB88-vdW and 1e-4 Pa in RPBE.", "rev-vdW-DF2": 373.0, "r²SCAN+rVV10": 423.0, "optB88-vdW": 423.0, "RPBE": 323.0}, {"member": "O2 and then NH3", "note": "With shared crowding, 623 K. The cycles already deposit from 398 K in rev-vdW-DF2 (solid C), 448 K in r²SCAN+rVV10 (solid C), 423 K in optB88-vdW (solid C) and 448 K in RPBE (solid C), and only the favouring of that solid keeps this from counting. How much of it would form wasn't calculated. At 300 °C rev-vdW-DF2 favours solid C after Rh(CH2CHCHCH2)Cp, by 0.90 eV an atom; and RhO2 after O2, by 0.40 eV an atom; and RhO2 after NH3, by 0.39 eV an atom. The model keeps such atoms on top, for another dose to remove, so a real film may be less pure, or that solid. As the precursor lands, a ligand already lets go of much of its hold on the metal, so its binding includes that, and its first barriers aren't those of the whole molecule. Whether a search finds such a form is partly chance, and can make similar precursors' binding differ by over 2 eV. The precursor's carbon has no sink in the model's main runs, so any that stays shuts the face, and limits the growth by assumption. A lack of deposition by the precursor alone, or a window's upper end, is therefore no sign that it's stable. In the other limit, if its carbon can also become graphite with no barrier, which may be too easy, the precursor alone first goes on depositing at 450 °C in rev-vdW-DF2. Only bare C atoms and chains become graphite, so any other fragments can jam the face, and delay that by over 100 K. RhO2 leaves as fast as its vapour pressure in the model allows at 350 to 400 °C in RPBE. That rate is an upper bound, and the pressure can be several powers of ten off, so any etching, onset or end of growth there is unsure.", "rev-vdW-DF2": 448.0, "r²SCAN+rVV10": 498.0, "optB88-vdW": 473.0, "RPBE": 498.0}, {"member": "O3", "note": "With shared crowding, 773 K. The cycles already deposit from 423 K in r²SCAN+rVV10 (solid Rh2O3), and only the favouring of that solid keeps this from counting. How much of it would form wasn't calculated. At 275 °C rev-vdW-DF2 favours solid C after Rh(CH2CHCHCH2)Cp, by 0.90 eV an atom; and RhO2 after O3, by 1.21 eV an atom. The model keeps such atoms on top, for another dose to remove, so a real film may be less pure, or that solid. As the precursor lands, a ligand already lets go of much of its hold on the metal, so its binding includes that, and its first barriers aren't those of the whole molecule. Whether a search finds such a form is partly chance, and can make similar precursors' binding differ by over 2 eV. The precursor's carbon has no sink in the model's main runs, so any that stays shuts the face, and limits the growth by assumption. A lack of deposition by the precursor alone, or a window's upper end, is therefore no sign that it's stable. In the other limit, if its carbon can also become graphite with no barrier, which may be too easy, the precursor alone first goes on depositing at 450 °C in rev-vdW-DF2. Only bare C atoms and chains become graphite, so any other fragments can jam the face, and delay that by over 100 K.", "rev-vdW-DF2": 398.0, "r²SCAN+rVV10": 448.0, "optB88-vdW": 473.0, "RPBE": 423.0}, {"member": "O3 and then H2", "note": "With shared crowding, 598 K. At 250 °C rev-vdW-DF2 favours solid C after Rh(CH2CHCHCH2)Cp, by 0.92 eV an atom; and RhO2 after O3, by 1.24 eV an atom. The model keeps such atoms on top, for another dose to remove, so a real film may be less pure, or that solid. As the precursor lands, a ligand already lets go of much of its hold on the metal, so its binding includes that, and its first barriers aren't those of the whole molecule. Whether a search finds such a form is partly chance, and can make similar precursors' binding differ by over 2 eV. The precursor's carbon has no sink in the model's main runs, so any that stays shuts the face, and limits the growth by assumption. A lack of deposition by the precursor alone, or a window's upper end, is therefore no sign that it's stable. In the other limit, if its carbon can also become graphite with no barrier, which may be too easy, the precursor alone first goes on depositing at 450 °C in rev-vdW-DF2. Only bare C atoms and chains become graphite, so any other fragments can jam the face, and delay that by over 100 K.", "rev-vdW-DF2": 373.0, "r²SCAN+rVV10": 373.0, "optB88-vdW": 423.0, "RPBE": 398.0}, {"member": "chd", "note": "None up to 923 K in rev-vdW-DF2 and RPBE. Perhaps lower in r²SCAN+rVV10 and optB88-vdW. The cycles already deposit from 323 K in rev-vdW-DF2 (solid C), and only the favouring of that solid keeps this from counting. How much of it would form wasn't calculated. As the precursor lands, a ligand already lets go of much of its hold on the metal, so its binding includes that, and its first barriers aren't those of the whole molecule. Whether a search finds such a form is partly chance, and can make similar precursors' binding differ by over 2 eV. The precursor's carbon has no sink in the model's main runs, so any that stays shuts the face, and limits the growth by assumption. A lack of deposition by the precursor alone, or a window's upper end, is therefore no sign that it's stable. In the other limit, if its carbon can also become graphite with no barrier, which may be too easy, the precursor alone first goes on depositing at 450 °C in rev-vdW-DF2. Only bare C atoms and chains become graphite, so any other fragments can jam the face, and delay that by over 100 K. ", "r²SCAN+rVV10": 323.0, "optB88-vdW": 323.0}], "agreement": {"margin": 25.0, "all methods but RPBE": {"on_each_member's_sign": {"agree": 17, "disagree": 0}, "on_each_pair's_order": {"agree": 78, "disagree": 29, "too_close_to_tell": 29}}, "all methods": {"on_each_member's_sign": {"agree": 17, "disagree": 0}, "on_each_pair's_order": {"agree": 76, "disagree": 32, "too_close_to_tell": 28}}, "optB88-vdW against r²SCAN+rVV10": {"on_each_member's_sign": {"agree": 17, "disagree": 0}, "on_each_pair's_order": {"agree": 79, "disagree": 29, "too_close_to_tell": 28}, "mean_difference": 45.6, "mean_absolute_difference_as_percent_of_the_mean_size": 16.3, "mean_absolute_difference_in_changes_between_members_as_percent_of_their_mean_size": 73.4}, "rev-vdW-DF2 against r²SCAN+rVV10": {"on_each_member's_sign": {"agree": 16, "disagree": 0}, "on_each_pair's_order": {"agree": 75, "disagree": 9, "too_close_to_tell": 36}, "mean_difference": -6.25, "mean_absolute_difference_as_percent_of_the_mean_size": 11.1, "mean_absolute_difference_in_changes_between_members_as_percent_of_their_mean_size": 39.4}, "RPBE against r²SCAN+rVV10": {"on_each_member's_sign": {"agree": 14, "disagree": 0}, "on_each_pair's_order": {"agree": 68, "disagree": 2, "too_close_to_tell": 21}, "mean_difference": 8.93, "mean_absolute_difference_as_percent_of_the_mean_size": 9.5, "mean_absolute_difference_in_changes_between_members_as_percent_of_their_mean_size": 57.1}}}, {"quantity": "the width of the film's window of self-limited growth up to 400 °C, in K (25 for each temperature in it)", "methods_and_checks": ["Our own mean-field simulations of thermal ALD on one face of the film, every 25 °C from 50 to 650 °C, with rate constants from plane-wave DFT: rev-vdW-DF2's structures and vibrations, and each functional's single points. Doses are 10 Pa of the precursor for 2 s and 100 Pa of each co-reactant for 10 s. optB88-vdW is close kin to rev-vdW-DF2, and RPBE has no dispersion, which can give a molecule a false barrier to landing. The model has only the film's own surface and buries free carbon only where a quantity says so, so it can miss the decomposition that ends a real window. It assumes that by-products never return, so that an uphill cycle can run, that a dose of Si or B limits itself, and that just one layer of a compound film can react in a cycle, and mixes freely. It also assumes that H and a co-reactant's own species don't crowd the precursor's, though in DFT's layers they do. Many windows rest on that, so a note gives rev-vdW-DF2's value with shared crowding where it differs. Each cycle has its own list of steps, whose choice can change a carbon-bearing precursor's growth hundreds of times, and decide whether there is any. A full layer can jam, since a step's products need their whole size in it, which can give a false lack of growth. Growth can be very sensitive to those sizes: making one residue 7% smaller cut one cycle's a hundredfold, and giving fragments that differ only in H their own sizes, in place of one, moved some onsets by over 200 K, in several functionals alike. Growth counts as the film's where it's near its composition, the precursor doesn't go on depositing with its residues, and no one foreign solid stays favoured, with over one atom a nm² of its foreign elements on the face, through all the doses (in unlimited growth, the precursor's) of the last cycle, or of most of the last ones where they swing. One usually is after some dose, so a real film may be impure. Growth doesn't count as self-limited where a longer dose of the precursor, or of a co-reactant with Al or Zn, was found to raise the deposit steeply, to several layers. All four functionals put every checked deposition from a halide, a carbonyl or RuO4 too far uphill, by about half of its enthalpy's mean size, so a lack of growth, or etching, may be false even where they agree. This model missed our pass mark against published processes (70% of each outcome right, and temperatures within 50 K, better than guessing their median and 75% in order). So did an earlier version, whose cases guided its changes. It ran at its own doses, on flat faces, and is fitted to no case, but wasn't built blind to any. Growth counted, self-limited or not, at any temperature that the paper tried, unless one foreign solid stayed favoured. The figures are rev-vdW-DF2's. Its new cases are too few for a pass. Of 6 processes that grew the metal, it grew it in 3, but all of those are just old cases with one more dose. In 6 that grew an oxide or a nitride, it grew no metal, but nothing else either. For 7 precursors, its temperatures of decomposition were a mean 219 K from the published ones (42% of the absolute temperature; +162 K with its sign), or 120 K (23%; +40 K) if their carbon can become graphite, against 85 K for guessing their median. Many of the published ones are only upper bounds, and one is disputed. On the old cases, which are no test of the changes, it grew the metal in 19 of the 24 that did (RPBE in 4, and rev-vdW-DF2 in 2 if every adsorbate crowds every other), and wrongly in 3 of the 11 that didn't. It was off by 78 K (16%; +58 K) in 18 lowest reported temperatures of growth, against 47 K for guessing, and by 267 K (50%; +255 K) in 8 of decomposition, or 126 K (24%; +37 K) with graphite, against 86 K. Temperatures outside 50 to 650 °C count as those ends, and without graphite 9 of the 15 precursors didn't decompose below 650 °C. Most of the processes that grew the metal burn the ligands of Ru, Rh or Ir, and none confirms the model's growth from a chloride, or of a silicide or an aluminide. The model also missed our pass mark on published processes for Co, Cu, Ni, Pt, W and four nitrides, with no silicide or aluminide among them. They were listed beforehand, but the model was then changed after runs on closely related cycles, and a few weren't calculated. In rev-vdW-DF2 it grew the metal in 13 of 15 that did (7 if every adsorbate crowds every other, and 4 in RPBE), though two of those were only a Cu precursor's own decomposition. The count stayed at 13 until more of nitrogen's steps were added, which made it 14, but that came after these results had been seen, so the gain is no test. It grew the metal in just 2 of 12 more that had been set aside as poorer tests. It grew a conducting nitride in 2 of 10 that did, and only from 450 °C. Of 28 that gave an oxide, another nitride or nothing, it wrongly grew the conductor in 11 (4 with that crowding), and nothing in 14. With O₂ or O₃ as the only co-reactant, all 12 processes of Co, Cu, Ni and W really gave oxides, but it gave the metal in 7. It was off by a mean 122 K (23% of the absolute temperature; +89 K with its sign) in 11 lowest reported temperatures of growth, most of all on the nitrides, against 79 K for guessing their median. In 11 temperatures of decomposition, many only bounds and none on Cu or Ni, it was off by 264 K (51%; +264 K), or 135 K (26%; +84 K) with graphite, against 66 K. Those figures count as 650 °C the 2 that didn't grow below that, and the 7 that didn't decompose (1 with graphite)."], "members": [{"member": "(CH3)2NNH2", "note": "As the precursor lands, a ligand already lets go of much of its hold on the metal, so its binding includes that, and its first barriers aren't those of the whole molecule. Whether a search finds such a form is partly chance, and can make similar precursors' binding differ by over 2 eV. The precursor's carbon has no sink in the model's main runs, so any that stays shuts the face, and limits the growth by assumption. A lack of deposition by the precursor alone, or a window's upper end, is therefore no sign that it's stable. In the other limit, if its carbon can also become graphite with no barrier, which may be too easy, the precursor alone first goes on depositing at 450 °C in rev-vdW-DF2. Only bare C atoms and chains become graphite, so any other fragments can jam the face, and delay that by over 100 K.", "rev-vdW-DF2": 0.0, "r²SCAN+rVV10": 0.0, "optB88-vdW": 0.0, "RPBE": 50.0}, {"member": "(CH3)3CNH2", "note": "As the precursor lands, a ligand already lets go of much of its hold on the metal, so its binding includes that, and its first barriers aren't those of the whole molecule. Whether a search finds such a form is partly chance, and can make similar precursors' binding differ by over 2 eV. The precursor's carbon has no sink in the model's main runs, so any that stays shuts the face, and limits the growth by assumption. A lack of deposition by the precursor alone, or a window's upper end, is therefore no sign that it's stable. In the other limit, if its carbon can also become graphite with no barrier, which may be too easy, the precursor alone first goes on depositing at 450 °C in rev-vdW-DF2. Only bare C atoms and chains become graphite, so any other fragments can jam the face, and delay that by over 100 K.", "rev-vdW-DF2": 0.0, "r²SCAN+rVV10": 0.0, "optB88-vdW": 0.0, "RPBE": 0.0}, {"member": "CH3CH(CH3)OH", "note": "As the precursor lands, a ligand already lets go of much of its hold on the metal, so its binding includes that, and its first barriers aren't those of the whole molecule. Whether a search finds such a form is partly chance, and can make similar precursors' binding differ by over 2 eV. The precursor's carbon has no sink in the model's main runs, so any that stays shuts the face, and limits the growth by assumption. A lack of deposition by the precursor alone, or a window's upper end, is therefore no sign that it's stable. In the other limit, if its carbon can also become graphite with no barrier, which may be too easy, the precursor alone first goes on depositing at 450 °C in rev-vdW-DF2. Only bare C atoms and chains become graphite, so any other fragments can jam the face, and delay that by over 100 K.", "rev-vdW-DF2": 0.0, "r²SCAN+rVV10": 0.0, "optB88-vdW": 0.0, "RPBE": 0.0}, {"member": "CH3CH2I and then H2", "note": "With shared crowding, 200 K. At 350 °C rev-vdW-DF2 favours solid C after Rh(CH2CHCHCH2)Cp, by 0.97 eV an atom; and C after CH3CH2I, by 0.99 eV an atom. The model keeps such atoms on top, for another dose to remove, so a real film may be less pure, or that solid. As the precursor lands, a ligand already lets go of much of its hold on the metal, so its binding includes that, and its first barriers aren't those of the whole molecule. Whether a search finds such a form is partly chance, and can make similar precursors' binding differ by over 2 eV. The precursor's carbon has no sink in the model's main runs, so any that stays shuts the face, and limits the growth by assumption. A lack of deposition by the precursor alone, or a window's upper end, is therefore no sign that it's stable. In the other limit, if its carbon can also become graphite with no barrier, which may be too easy, the precursor alone first goes on depositing at 450 °C in rev-vdW-DF2. Only bare C atoms and chains become graphite, so any other fragments can jam the face, and delay that by over 100 K. ", "rev-vdW-DF2": 150.0, "r²SCAN+rVV10": 300.0, "optB88-vdW": 100.0, "RPBE": 50.0}, {"member": "CH3CH2OH", "note": "As the precursor lands, a ligand already lets go of much of its hold on the metal, so its binding includes that, and its first barriers aren't those of the whole molecule. Whether a search finds such a form is partly chance, and can make similar precursors' binding differ by over 2 eV. The precursor's carbon has no sink in the model's main runs, so any that stays shuts the face, and limits the growth by assumption. A lack of deposition by the precursor alone, or a window's upper end, is therefore no sign that it's stable. In the other limit, if its carbon can also become graphite with no barrier, which may be too easy, the precursor alone first goes on depositing at 450 °C in rev-vdW-DF2. Only bare C atoms and chains become graphite, so any other fragments can jam the face, and delay that by over 100 K.", "rev-vdW-DF2": 0.0, "r²SCAN+rVV10": 0.0, "optB88-vdW": 0.0, "RPBE": 0.0}, {"member": "CH3OH", "note": "As the precursor lands, a ligand already lets go of much of its hold on the metal, so its binding includes that, and its first barriers aren't those of the whole molecule. Whether a search finds such a form is partly chance, and can make similar precursors' binding differ by over 2 eV. The precursor's carbon has no sink in the model's main runs, so any that stays shuts the face, and limits the growth by assumption. A lack of deposition by the precursor alone, or a window's upper end, is therefore no sign that it's stable. In the other limit, if its carbon can also become graphite with no barrier, which may be too easy, the precursor alone first goes on depositing at 450 °C in rev-vdW-DF2. Only bare C atoms and chains become graphite, so any other fragments can jam the face, and delay that by over 100 K.", "rev-vdW-DF2": 0.0, "r²SCAN+rVV10": 0.0, "optB88-vdW": 0.0, "RPBE": 0.0}, {"member": "H2", "note": "With shared crowding, 200 K. At 350 °C rev-vdW-DF2 favours solid C after Rh(CH2CHCHCH2)Cp, by 0.97 eV an atom. The model keeps such atoms on top, for another dose to remove, so a real film may be less pure, or that solid. As the precursor lands, a ligand already lets go of much of its hold on the metal, so its binding includes that, and its first barriers aren't those of the whole molecule. Whether a search finds such a form is partly chance, and can make similar precursors' binding differ by over 2 eV. The precursor's carbon has no sink in the model's main runs, so any that stays shuts the face, and limits the growth by assumption. A lack of deposition by the precursor alone, or a window's upper end, is therefore no sign that it's stable. In the other limit, if its carbon can also become graphite with no barrier, which may be too easy, the precursor alone first goes on depositing at 450 °C in rev-vdW-DF2. Only bare C atoms and chains become graphite, so any other fragments can jam the face, and delay that by over 100 K. ", "rev-vdW-DF2": 150.0, "r²SCAN+rVV10": 300.0, "optB88-vdW": 100.0, "RPBE": 50.0}, {"member": "H2O", "note": "With shared crowding, 0 K. At 400 °C rev-vdW-DF2 favours solid C after Rh(CH2CHCHCH2)Cp, by 1.00 eV an atom. The model keeps such atoms on top, for another dose to remove, so a real film may be less pure, or that solid. As the precursor lands, a ligand already lets go of much of its hold on the metal, so its binding includes that, and its first barriers aren't those of the whole molecule. Whether a search finds such a form is partly chance, and can make similar precursors' binding differ by over 2 eV. The precursor's carbon has no sink in the model's main runs, so any that stays shuts the face, and limits the growth by assumption. A lack of deposition by the precursor alone, or a window's upper end, is therefore no sign that it's stable. In the other limit, if its carbon can also become graphite with no barrier, which may be too easy, the precursor alone first goes on depositing at 450 °C in rev-vdW-DF2. Only bare C atoms and chains become graphite, so any other fragments can jam the face, and delay that by over 100 K.", "rev-vdW-DF2": 50.0, "r²SCAN+rVV10": 25.0, "optB88-vdW": 50.0, "RPBE": 0.0}, {"member": "H2O2", "note": "With shared crowding, 0 K. At 300 °C rev-vdW-DF2 favours solid C after Rh(CH2CHCHCH2)Cp, by 0.91 eV an atom; and RhO2 after H2O2, by 0.09 eV an atom. The model keeps such atoms on top, for another dose to remove, so a real film may be less pure, or that solid. Its outcome depends on steps whose tops weren't found. As the precursor lands, a ligand already lets go of much of its hold on the metal, so its binding includes that, and its first barriers aren't those of the whole molecule. Whether a search finds such a form is partly chance, and can make similar precursors' binding differ by over 2 eV. The precursor's carbon has no sink in the model's main runs, so any that stays shuts the face, and limits the growth by assumption. A lack of deposition by the precursor alone, or a window's upper end, is therefore no sign that it's stable. In the other limit, if its carbon can also become graphite with no barrier, which may be too easy, the precursor alone first goes on depositing at 450 °C in rev-vdW-DF2. Only bare C atoms and chains become graphite, so any other fragments can jam the face, and delay that by over 100 K.", "rev-vdW-DF2": 225.0, "r²SCAN+rVV10": 175.0, "optB88-vdW": 200.0, "RPBE": 125.0}, {"member": "HCHO", "note": "As the precursor lands, a ligand already lets go of much of its hold on the metal, so its binding includes that, and its first barriers aren't those of the whole molecule. Whether a search finds such a form is partly chance, and can make similar precursors' binding differ by over 2 eV. The precursor's carbon has no sink in the model's main runs, so any that stays shuts the face, and limits the growth by assumption. A lack of deposition by the precursor alone, or a window's upper end, is therefore no sign that it's stable. In the other limit, if its carbon can also become graphite with no barrier, which may be too easy, the precursor alone first goes on depositing at 450 °C in rev-vdW-DF2. Only bare C atoms and chains become graphite, so any other fragments can jam the face, and delay that by over 100 K.", "rev-vdW-DF2": 0.0, "r²SCAN+rVV10": 0.0, "optB88-vdW": 0.0, "RPBE": 0.0}, {"member": "HCOOH", "note": "As the precursor lands, a ligand already lets go of much of its hold on the metal, so its binding includes that, and its first barriers aren't those of the whole molecule. Whether a search finds such a form is partly chance, and can make similar precursors' binding differ by over 2 eV. The precursor's carbon has no sink in the model's main runs, so any that stays shuts the face, and limits the growth by assumption. A lack of deposition by the precursor alone, or a window's upper end, is therefore no sign that it's stable. In the other limit, if its carbon can also become graphite with no barrier, which may be too easy, the precursor alone first goes on depositing at 450 °C in rev-vdW-DF2. Only bare C atoms and chains become graphite, so any other fragments can jam the face, and delay that by over 100 K.", "rev-vdW-DF2": 0.0, "r²SCAN+rVV10": 0.0, "optB88-vdW": 0.0, "RPBE": 0.0}, {"member": "HI and then H2", "note": "With shared crowding, 100 K. At 350 °C rev-vdW-DF2 favours solid C after Rh(CH2CHCHCH2)Cp, by 0.97 eV an atom; and C after HI, by 0.84 eV an atom. The model keeps such atoms on top, for another dose to remove, so a real film may be less pure, or that solid. As the precursor lands, a ligand already lets go of much of its hold on the metal, so its binding includes that, and its first barriers aren't those of the whole molecule. Whether a search finds such a form is partly chance, and can make similar precursors' binding differ by over 2 eV. The precursor's carbon has no sink in the model's main runs, so any that stays shuts the face, and limits the growth by assumption. A lack of deposition by the precursor alone, or a window's upper end, is therefore no sign that it's stable. In the other limit, if its carbon can also become graphite with no barrier, which may be too easy, the precursor alone first goes on depositing at 450 °C in rev-vdW-DF2. Only bare C atoms and chains become graphite, so any other fragments can jam the face, and delay that by over 100 K. ", "rev-vdW-DF2": 150.0, "r²SCAN+rVV10": 275.0, "optB88-vdW": 100.0, "RPBE": 50.0}, {"member": "N2H4", "note": "With shared crowding, 0 K. At 375 °C rev-vdW-DF2 favours solid C after Rh(CH2CHCHCH2)Cp, by 0.99 eV an atom. The model keeps such atoms on top, for another dose to remove, so a real film may be less pure, or that solid. As the precursor lands, a ligand already lets go of much of its hold on the metal, so its binding includes that, and its first barriers aren't those of the whole molecule. Whether a search finds such a form is partly chance, and can make similar precursors' binding differ by over 2 eV. The precursor's carbon has no sink in the model's main runs, so any that stays shuts the face, and limits the growth by assumption. A lack of deposition by the precursor alone, or a window's upper end, is therefore no sign that it's stable. In the other limit, if its carbon can also become graphite with no barrier, which may be too easy, the precursor alone first goes on depositing at 450 °C in rev-vdW-DF2. Only bare C atoms and chains become graphite, so any other fragments can jam the face, and delay that by over 100 K.", "rev-vdW-DF2": 75.0, "r²SCAN+rVV10": 25.0, "optB88-vdW": 50.0, "RPBE": 50.0}, {"member": "N2O", "note": "With shared crowding, 75 K. At 350 °C rev-vdW-DF2 favours solid C after Rh(CH2CHCHCH2)Cp, by 0.94 eV an atom; and RhO2 after N2O, by 0.07 eV an atom. The model keeps such atoms on top, for another dose to remove, so a real film may be less pure, or that solid. As the precursor lands, a ligand already lets go of much of its hold on the metal, so its binding includes that, and its first barriers aren't those of the whole molecule. Whether a search finds such a form is partly chance, and can make similar precursors' binding differ by over 2 eV. The precursor's carbon has no sink in the model's main runs, so any that stays shuts the face, and limits the growth by assumption. A lack of deposition by the precursor alone, or a window's upper end, is therefore no sign that it's stable. In the other limit, if its carbon can also become graphite with no barrier, which may be too easy, the precursor alone first goes on depositing at 450 °C in rev-vdW-DF2. Only bare C atoms and chains become graphite, so any other fragments can jam the face, and delay that by over 100 K.", "rev-vdW-DF2": 150.0, "r²SCAN+rVV10": 100.0, "optB88-vdW": 175.0, "RPBE": 25.0}, {"member": "NH3", "note": "With shared crowding, 0 K. At 400 °C rev-vdW-DF2 favours solid C after Rh(CH2CHCHCH2)Cp, by 1.01 eV an atom. The model keeps such atoms on top, for another dose to remove, so a real film may be less pure, or that solid. As the precursor lands, a ligand already lets go of much of its hold on the metal, so its binding includes that, and its first barriers aren't those of the whole molecule. Whether a search finds such a form is partly chance, and can make similar precursors' binding differ by over 2 eV. The precursor's carbon has no sink in the model's main runs, so any that stays shuts the face, and limits the growth by assumption. A lack of deposition by the precursor alone, or a window's upper end, is therefore no sign that it's stable. In the other limit, if its carbon can also become graphite with no barrier, which may be too easy, the precursor alone first goes on depositing at 450 °C in rev-vdW-DF2. Only bare C atoms and chains become graphite, so any other fragments can jam the face, and delay that by over 100 K.", "rev-vdW-DF2": 25.0, "r²SCAN+rVV10": 0.0, "optB88-vdW": 25.0, "RPBE": 0.0}, {"member": "NH3 and then H2", "note": "With shared crowding, 200 K. At 350 °C rev-vdW-DF2 favours solid C after Rh(CH2CHCHCH2)Cp, by 0.97 eV an atom; and C after NH3, by 0.96 eV an atom. The model keeps such atoms on top, for another dose to remove, so a real film may be less pure, or that solid. As the precursor lands, a ligand already lets go of much of its hold on the metal, so its binding includes that, and its first barriers aren't those of the whole molecule. Whether a search finds such a form is partly chance, and can make similar precursors' binding differ by over 2 eV. The precursor's carbon has no sink in the model's main runs, so any that stays shuts the face, and limits the growth by assumption. A lack of deposition by the precursor alone, or a window's upper end, is therefore no sign that it's stable. In the other limit, if its carbon can also become graphite with no barrier, which may be too easy, the precursor alone first goes on depositing at 450 °C in rev-vdW-DF2. Only bare C atoms and chains become graphite, so any other fragments can jam the face, and delay that by over 100 K. ", "rev-vdW-DF2": 150.0, "r²SCAN+rVV10": 300.0, "optB88-vdW": 100.0, "RPBE": 50.0}, {"member": "O2", "note": "With shared crowding, 0 K. At 300 °C rev-vdW-DF2 favours solid C after Rh(CH2CHCHCH2)Cp, by 0.90 eV an atom; and RhO2 after O2, by 0.40 eV an atom. The model keeps such atoms on top, for another dose to remove, so a real film may be less pure, or that solid. As the precursor lands, a ligand already lets go of much of its hold on the metal, so its binding includes that, and its first barriers aren't those of the whole molecule. Whether a search finds such a form is partly chance, and can make similar precursors' binding differ by over 2 eV. The precursor's carbon has no sink in the model's main runs, so any that stays shuts the face, and limits the growth by assumption. A lack of deposition by the precursor alone, or a window's upper end, is therefore no sign that it's stable. In the other limit, if its carbon can also become graphite with no barrier, which may be too easy, the precursor alone first goes on depositing at 450 °C in rev-vdW-DF2. Only bare C atoms and chains become graphite, so any other fragments can jam the face, and delay that by over 100 K. RhO2 leaves as fast as its vapour pressure in the model allows at 350 to 400 °C in RPBE. That rate is an upper bound, and the pressure can be several powers of ten off, so any etching, onset or end of growth there is unsure.", "rev-vdW-DF2": 250.0, "r²SCAN+rVV10": 200.0, "optB88-vdW": 225.0, "RPBE": 175.0}, {"member": "O2 and then CH3OH", "note": "With shared crowding, 25 K. At 300 °C rev-vdW-DF2 favours solid C after Rh(CH2CHCHCH2)Cp, by 0.96 eV an atom; and RhO2 after O2, by 0.40 eV an atom; and C after CH3OH, by 0.21 eV an atom. The model keeps such atoms on top, for another dose to remove, so a real film may be less pure, or that solid. As the precursor lands, a ligand already lets go of much of its hold on the metal, so its binding includes that, and its first barriers aren't those of the whole molecule. Whether a search finds such a form is partly chance, and can make similar precursors' binding differ by over 2 eV. The precursor's carbon has no sink in the model's main runs, so any that stays shuts the face, and limits the growth by assumption. A lack of deposition by the precursor alone, or a window's upper end, is therefore no sign that it's stable. In the other limit, if its carbon can also become graphite with no barrier, which may be too easy, the precursor alone first goes on depositing at 450 °C in rev-vdW-DF2. Only bare C atoms and chains become graphite, so any other fragments can jam the face, and delay that by over 100 K. RhO2 leaves as fast as its vapour pressure in the model allows at 350 to 400 °C in RPBE. That rate is an upper bound, and the pressure can be several powers of ten off, so any etching, onset or end of growth there is unsure.", "rev-vdW-DF2": 250.0, "r²SCAN+rVV10": 200.0, "optB88-vdW": 200.0, "RPBE": 175.0}, {"member": "O2 and then H2", "note": "With shared crowding, 125 K. At 250 °C rev-vdW-DF2 favours solid C after Rh(CH2CHCHCH2)Cp, by 0.92 eV an atom; and RhO2 after O2, by 0.38 eV an atom. The model keeps such atoms on top, for another dose to remove, so a real film may be less pure, or that solid. As the precursor lands, a ligand already lets go of much of its hold on the metal, so its binding includes that, and its first barriers aren't those of the whole molecule. Whether a search finds such a form is partly chance, and can make similar precursors' binding differ by over 2 eV. The precursor's carbon has no sink in the model's main runs, so any that stays shuts the face, and limits the growth by assumption. A lack of deposition by the precursor alone, or a window's upper end, is therefore no sign that it's stable. In the other limit, if its carbon can also become graphite with no barrier, which may be too easy, the precursor alone first goes on depositing at 450 °C in rev-vdW-DF2. Only bare C atoms and chains become graphite, so any other fragments can jam the face, and delay that by over 100 K. RhO2 leaves as fast as its vapour pressure in the model allows at 350 to 400 °C in RPBE. That rate is an upper bound, and the pressure can be several powers of ten off, so any etching, onset or end of growth there is unsure. Up to 400 °C the film is etched as RhO2 in only some functionals (400 °C in RPBE), so that may be their error. At 400 °C that gas's vapour pressure is about 1e-16 Pa in rev-vdW-DF2, 1e-21 Pa in r²SCAN+rVV10, 1e-17 Pa in optB88-vdW and 1e-4 Pa in RPBE.", "rev-vdW-DF2": 325.0, "r²SCAN+rVV10": 275.0, "optB88-vdW": 275.0, "RPBE": 200.0}, {"member": "O2 and then NH3", "note": "With shared crowding, 75 K. At 300 °C rev-vdW-DF2 favours solid C after Rh(CH2CHCHCH2)Cp, by 0.90 eV an atom; and RhO2 after O2, by 0.40 eV an atom; and RhO2 after NH3, by 0.39 eV an atom. The model keeps such atoms on top, for another dose to remove, so a real film may be less pure, or that solid. As the precursor lands, a ligand already lets go of much of its hold on the metal, so its binding includes that, and its first barriers aren't those of the whole molecule. Whether a search finds such a form is partly chance, and can make similar precursors' binding differ by over 2 eV. The precursor's carbon has no sink in the model's main runs, so any that stays shuts the face, and limits the growth by assumption. A lack of deposition by the precursor alone, or a window's upper end, is therefore no sign that it's stable. In the other limit, if its carbon can also become graphite with no barrier, which may be too easy, the precursor alone first goes on depositing at 450 °C in rev-vdW-DF2. Only bare C atoms and chains become graphite, so any other fragments can jam the face, and delay that by over 100 K. RhO2 leaves as fast as its vapour pressure in the model allows at 350 to 400 °C in RPBE. That rate is an upper bound, and the pressure can be several powers of ten off, so any etching, onset or end of growth there is unsure.", "rev-vdW-DF2": 250.0, "r²SCAN+rVV10": 200.0, "optB88-vdW": 225.0, "RPBE": 175.0}, {"member": "O3", "note": "With shared crowding, 0 K. At 275 °C rev-vdW-DF2 favours solid C after Rh(CH2CHCHCH2)Cp, by 0.90 eV an atom; and RhO2 after O3, by 1.21 eV an atom. The model keeps such atoms on top, for another dose to remove, so a real film may be less pure, or that solid. As the precursor lands, a ligand already lets go of much of its hold on the metal, so its binding includes that, and its first barriers aren't those of the whole molecule. Whether a search finds such a form is partly chance, and can make similar precursors' binding differ by over 2 eV. The precursor's carbon has no sink in the model's main runs, so any that stays shuts the face, and limits the growth by assumption. A lack of deposition by the precursor alone, or a window's upper end, is therefore no sign that it's stable. In the other limit, if its carbon can also become graphite with no barrier, which may be too easy, the precursor alone first goes on depositing at 450 °C in rev-vdW-DF2. Only bare C atoms and chains become graphite, so any other fragments can jam the face, and delay that by over 100 K.", "rev-vdW-DF2": 300.0, "r²SCAN+rVV10": 250.0, "optB88-vdW": 225.0, "RPBE": 275.0}, {"member": "O3 and then H2", "note": "With shared crowding, 100 K. At 250 °C rev-vdW-DF2 favours solid C after Rh(CH2CHCHCH2)Cp, by 0.92 eV an atom; and RhO2 after O3, by 1.24 eV an atom. The model keeps such atoms on top, for another dose to remove, so a real film may be less pure, or that solid. As the precursor lands, a ligand already lets go of much of its hold on the metal, so its binding includes that, and its first barriers aren't those of the whole molecule. Whether a search finds such a form is partly chance, and can make similar precursors' binding differ by over 2 eV. The precursor's carbon has no sink in the model's main runs, so any that stays shuts the face, and limits the growth by assumption. A lack of deposition by the precursor alone, or a window's upper end, is therefore no sign that it's stable. In the other limit, if its carbon can also become graphite with no barrier, which may be too easy, the precursor alone first goes on depositing at 450 °C in rev-vdW-DF2. Only bare C atoms and chains become graphite, so any other fragments can jam the face, and delay that by over 100 K.", "rev-vdW-DF2": 325.0, "r²SCAN+rVV10": 325.0, "optB88-vdW": 275.0, "RPBE": 300.0}, {"member": "chd", "note": "As the precursor lands, a ligand already lets go of much of its hold on the metal, so its binding includes that, and its first barriers aren't those of the whole molecule. Whether a search finds such a form is partly chance, and can make similar precursors' binding differ by over 2 eV. The precursor's carbon has no sink in the model's main runs, so any that stays shuts the face, and limits the growth by assumption. A lack of deposition by the precursor alone, or a window's upper end, is therefore no sign that it's stable. In the other limit, if its carbon can also become graphite with no barrier, which may be too easy, the precursor alone first goes on depositing at 450 °C in rev-vdW-DF2. Only bare C atoms and chains become graphite, so any other fragments can jam the face, and delay that by over 100 K. ", "rev-vdW-DF2": 0.0, "r²SCAN+rVV10": 100.0, "optB88-vdW": 25.0, "RPBE": 0.0}], "agreement": {"margin": 25.0, "all methods but RPBE": {"on_each_member's_sign": {"agree": 12, "disagree": 0, "too_close_to_tell": 11}, "on_each_pair's_order": {"agree": 145, "disagree": 25, "too_close_to_tell": 83}}, "all methods": {"on_each_member's_sign": {"agree": 11, "disagree": 0, "too_close_to_tell": 12}, "on_each_pair's_order": {"agree": 124, "disagree": 28, "too_close_to_tell": 101}}, "r²SCAN+rVV10 against rev-vdW-DF2": {"on_each_member's_sign": {"agree": 12, "disagree": 0, "too_close_to_tell": 11}, "on_each_pair's_order": {"agree": 151, "disagree": 21, "too_close_to_tell": 81}, "mean_difference": 9.78, "mean_absolute_difference_as_percent_of_the_mean_size": 39.8, "mean_absolute_difference_in_changes_between_members_as_percent_of_their_mean_size": 54.4}, "optB88-vdW against rev-vdW-DF2": {"on_each_member's_sign": {"agree": 14, "disagree": 0, "too_close_to_tell": 9}, "on_each_pair's_order": {"agree": 187, "disagree": 0, "too_close_to_tell": 66}, "mean_difference": -20.7, "mean_absolute_difference_as_percent_of_the_mean_size": 20.4, "mean_absolute_difference_in_changes_between_members_as_percent_of_their_mean_size": 23.0}, "RPBE against rev-vdW-DF2": {"on_each_member's_sign": {"agree": 12, "disagree": 0, "too_close_to_tell": 11}, "on_each_pair's_order": {"agree": 165, "disagree": 1, "too_close_to_tell": 87}, "mean_difference": -46.7, "mean_absolute_difference_as_percent_of_the_mean_size": 41.6, "mean_absolute_difference_in_changes_between_members_as_percent_of_their_mean_size": 42.3}}}]}